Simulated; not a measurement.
{"kind": "the pinning of a ferroelectric domain wall by a point defect", "material": "ZrO₂", "phase": "the polar orthorhombic phase (Pca2₁), with its long axis a, its polar and spacer layers of oxygen stacked along b, and its polar axis c. Its non-polar parent is taken as the cubic fluorite", "condition": "on its own relaxed lattice", "wall": "180° wall on (010), with the tetragonal pattern kept and the polar layers in register", "domains": "B is A under the operation (−a,b,−c) about a cation's site of the cubic fluorite. The tetragonal pattern is the oxygen columns' alternating shift along a.", "route": "As the wall moves, each oxygen stays within its own tetrahedron of cations.", "defect": "Al in place of Zr paired with a vacancy of O, with a charge of +1", "site": "at (0, 0, 0) and (0.25, −0.25, 0.25) of the non-polar parent's cell. The oxygen's site has 3 cation neighbours in A and 3 in B", "method": "Plane-wave PAW DFT at 0 K, with no applied field and no zero-point energy, in the DFT code, whose builds are named with the runs below. The main method is r²SCAN+rVV10, on whose forces the structures were relaxed. The periodic cell has 264 sites and two walls, and is 56 Å long. Its vectors are held at the clean cell's, midway through a step. The defect repeats every 7.3 Å along the wall, one to 54 Å², and every energy is for that area. A uniform background balances its charge, with no correction. Its images make a charged sheet, whose field can attract a wall that is more polarisable than a domain. One wall was put at 4 places, 5.1 Å apart. At each, the defect began on its own site, wherever the switching had carried that, and its diffusion wasn't searched. Deep in a domain the defect lies 15.9 Å or more from either wall. Each time DFT relaxed it, the learned potential PET-MAD then relaxed 11 shaken copies, and DFT tried the lowest other forms that it found, and those from the wall's other places, if any. PET-MAD also relaxed up to 21 starts each time with one nearby oxygen moved by about 1 Å. DFT tried up to three low forms from those, and any like forms from the other places, short of a hop, which lowered none of the structures. Switching carries one part of the defect along, and a wall that leaves it behind wasn't calculated. A wall's stated distance leaves out any slide or lean of under a fifth of a step. At its lowest place, the host's moves and any empty site count from a clean cell whose wall lies only about there, which can shift them by 0.1 Å or more. A climbing elastic band joins each place to the next. It began on the clean wall's path, and on another too where PET-MAD found a lower one from other orders of the moving rows. The values in r²SCAN, PBEsol, LDA and HSE06 are single points on the main method's structures, stretched to each one's own lattice, which tend to agree better than separate relaxations would. At this wall the LDA can favour the form halfway through a step, where it usually has no point. So its barriers, which count from a band's ends, can lie far under its highest climbs, as they did by 21 to 69% in three alloys that are rich in Zr. The DFT code's energies are on a shifted 2×2×1 k-mesh, at a cutoff of 540 eV (510 in HSE06). Its search for lower electronic states was on for each of those points, which were closed shells, without spin.", "no_result": "Even from the middle of a domain the defect moved a wall or reversed distant rows, so this cell has no state to measure its binding from.", "run_times": ["r²SCAN+rVV10 relaxation of the unit cell, with starts or steps proposed by the learned potential PET-MAD, and its Berry phases (12 atoms): 42 s on 8 vCPUs (AMD EPYC).", "r²SCAN+rVV10 relaxations and elastic bands of a clean wall in the DFT code, with starts or steps proposed by the learned potential PET-MAD and a rough term for long-range fields (132 atoms): 6,799 s on 16 vCPUs (Intel Xeon).", "r²SCAN+rVV10 single points, with a search for lower electronic states, 3 runs (132 to 264 atoms): 1,105 to 2,686 s each on 16 vCPUs (AMD EPYC, Intel Xeon, Intel Xeon 6975P-C).", "r²SCAN+rVV10 relaxations and elastic bands of the clean wall in the defect's cell, in the DFT code, with starts or steps proposed by the learned potential PET-MAD (264 atoms): 3,686 s on 32 vCPUs (Intel Xeon).", "r²SCAN+rVV10 relaxations of the defect with the wall at one place, in the DFT code, with starts or steps proposed by the learned potential PET-MAD, 6 runs (263 atoms): 869 to 1,272 s each on 16 vCPUs (AMD EPYC, Intel Xeon).", "r²SCAN+rVV10 relaxations, where the defect's forms at the wall's places differed, from each other's, 2 runs (263 atoms): 2,302 to 3,072 s each on 16 vCPUs (AMD EPYC, Intel Xeon).", "a search by the learned potential PET-MAD for forms of the defect with one anion moved far, and r²SCAN+rVV10 relaxations in the DFT code of any low ones, 6 runs: 133 to 602 s each on 16 vCPUs (AMD EPYC, Intel Xeon).", "r²SCAN+rVV10 elastic bands of one step of the wall, in the DFT code, with starts or steps proposed by the learned potential PET-MAD (263 atoms): 4,186 s on 16 vCPUs (Intel Xeon).", "r²SCAN relaxation of the unit cell, with starts or steps proposed by the learned potential PET-MAD, and its Berry phases (12 atoms): 49 s on 8 vCPUs (AMD EPYC).", "r²SCAN single points, with a search for lower electronic states, 2 runs (263 to 264 atoms): 2,009 to 2,445 s each on 16 vCPUs (Intel Xeon).", "PBEsol relaxation of the unit cell, with starts or steps proposed by the learned potential PET-MAD, and its Berry phases (12 atoms): 51 s on 8 vCPUs (AMD EPYC).", "PBEsol single points, with a search for lower electronic states, 2 runs (263 to 264 atoms): 599 to 977 s each on 16 vCPUs (Intel Xeon).", "LDA relaxation of the unit cell, with starts or steps proposed by the learned potential PET-MAD, and its Berry phases (12 atoms): 42 s on 8 vCPUs (AMD EPYC).", "LDA single points, with a search for lower electronic states, 2 runs (263 to 264 atoms): 421 to 465 s each on 16 vCPUs (AMD EPYC, Intel Xeon).", "HSE06 relaxation of the unit cell, with starts or steps proposed by the learned potential PET-MAD (12 atoms): 51 s on 8 vCPUs (AMD EPYC).", "HSE06 single points, with a search for lower electronic states, 2 runs (263 to 264 atoms): 4,321 to 11,315 s each on 32 vCPUs (AMD EPYC, Intel Xeon)."]}